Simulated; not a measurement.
{"formula": "Ca4Zn3F14", "space_group": "P-62m", "property": "Bader charges", "method": {"name": "r²SCAN, with Bader's analysis of the density", "program": "our DFT code", "known_error": "In our tests on over 100 crystals, our DFT code's and VASP's mean charges of an element differed by 0.01 e in the median, and by about 0.3 e at most, in perchlorates, where our DFT code's match a calculation with all the electrons."}, "notes": ["Sites are numbered by element in the order of the structure's list, and are given only where an element's atoms differ by 0.05 e or more.", "A Bader charge is not an oxidation state: in a salt it's usually smaller, and in an alloy it also counts how the atoms share the space.", "Our own script averages the atoms' charges, and gives any maximum of the density on a bond between two like atoms of a non-metal or metalloid to those atoms.", "The remaining notes are on the crystal's structure and ground state.", "The gap of a halide in r²SCAN is typically 25 to 35% too narrow, by our tests."], "values": {"mean_charges_e": {"Ca": 1.71, "Zn": 1.52, "F": -0.81}, "charges_of_unlike_sites_e": {"F1": -0.76, "F2": -0.84, "F3": -0.82, "F4": -0.81}, "mean_basin_volumes_Å3": {"Ca": 11.5, "Zn": 8.2, "F": 12.8}}, "structure": {"cell": {"a": 6.436, "c": 6.964}, "sites": [["Ca", "2c", "1/3", "2/3", 0], ["Ca", "2e", 0, 0, 0.2288], ["Zn", "3g", 0.4128, 0, 0.5], ["F", "2d", "1/3", "2/3", 0.5], ["F", "3f", 0.7365, 0, 0], ["F", "3g", 0.7671, 0, 0.5], ["F", "6i", 0.3862, 0, 0.2192]], "relaxed_in": "r²SCAN", "starting_structure": "a guess, made by putting other elements into another crystal's structure, and relaxing or resizing it with learned potentials"}, "ground_state": {"method": "r²SCAN", "program": "our DFT code", "energy_above_hull_meV_per_atom": 46, "magnetic_order": "none"}, "run_times": {"this_property": ["Our DFT code, r²SCAN single point with Bader charges (21 atoms, 6×6×6 k-mesh): 27 s on 4 vCPUs (AMD EPYC)."]}}